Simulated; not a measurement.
{"material": "P6₃/mmc BN(0001) on F-43m NbFeSb(110)", "family": "junctions of semiconductors and insulators", "design": {"substrate": "NbFeSb", "film": "BN", "fit": 1}, "method": "One abrupt interface between two stoichiometric slabs in vacuum, at 0 K, with the film strained to the substrate. Indices are on the axes of each space group's standard setting. Each crystal was relaxed beforehand in r²SCAN+rVV10 in VASP. The learned potential PET-MAD ranked its faces and endings, and with D3 chose the arrangement, and but for magnetic metals and some other magnets set the film's thinning and inner displacements and each slab's far face, which DFT holds as they are. r²SCAN+rVV10 in our DFT code (PAW, 480 eV, dipole correction) relaxed up to 6 Å on each side of the interface, and the same atoms of each slab alone, for up to three pairs of endings. The values are those of the pair with the highest work of separation less the cost of its two cuts, which is the potential's less what the bare slabs gain in DFT. Band edges are those of the unstrained bulk crystals in HSE06, plus any spin–orbit shift from r²SCAN in VASP, lined up by the atoms' potentials in each slab's middle, and followed to the interface along any field there.", "check_against_measurements": {"summary": "The valence offsets were compared with published measurements on 103 pairs, whatever face was measured, and the conduction offsets on 40, many of them derived from measured gaps. They were 0.91 and 0.93 eV off (root mean square). Half of the valence offsets were within 0.38 eV, but 19 missed by over 1 eV, and the worst by 3.9 eV. Sorted afterwards, those with a face that is said to be made neutral by a partly filled plane, or with a warning of a field, did no better than predicting no change, and those with a gap of over 6 eV were about 1.2 eV off. The work and the dipole are unchecked. About a fifth of the library was added after this comparison: most of its magnets, ordered alloys and semimetals, every crystal of over 24 atoms, and those with Pr, Nd or a noble gas.", "properties": {"valence offset": {"bar": "missed, with a mean error in a change of 0.92 eV, against a bar of 0.35 and 1.76 for predicting no change", "least_change_taken_as_resolved": "0.95 eV"}, "conduction offset": {"bar": "missed, with a mean error in a change of 0.70 eV, against a bar of 0.35 and 1.42 for predicting no change", "least_change_taken_as_resolved": "0.95 eV"}}}, "known_limit": "Our DFT code often warns that a k-mesh, which is shifted off Γ, lacks the crystal's symmetry. For 107 bulk crystals with that warning, the HSE06 gaps were within 0.1 eV of VASP's. Its effect on the slabs is untested.", "warnings": ["Nothing tests how far the two crystals would react in time, or whether this interface could be grown. Other faces, endings or oxygen contents can give very different values."], "caution": "Some of these results are doubtful; see the notes after them.", "substrate": {"formula": "NbFeSb", "space_group": "F-43m", "lattice_lengths_A": [5.91, 5.91, 5.91], "face": "(110)", "cells_in_the_ending": 1, "outer_planes_before_relaxing": "NbFeSb, NbFeSb at 2.1 Å", "on_the_relaxed_bare_face": "each element's outermost atom lies at a depth of 0.0 Å for Sb, 0.3 Å for Nb and 0.3 Å for Fe", "hse06_gap_eV": 1.26, "r2scan_rvv10_gap_without_spin_orbit_coupling_eV": 0.75, "spin_orbit_coupling_included": true, "bare_ionisation_energy_eV": 4.71, "bare_electron_affinity_eV": 3.45}, "film": {"formula": "BN", "space_group": "P6_3/mmc", "lattice_lengths_A": [2.502, 2.502, 6.471], "face": "(0001)", "cells_in_the_ending": 1, "outer_planes_before_relaxing": "BN, BN at 3.2 Å", "on_the_relaxed_bare_face": "each element's outermost atom lies at a depth of 0.0 Å for B and 0.0 Å for N", "note": "The lattice lengths are the unstrained crystal's, and the bare levels the strained film's.", "hse06_gap_eV": 5.52, "r2scan_rvv10_gap_without_spin_orbit_coupling_eV": 4.72, "spin_orbit_coupling_included": false, "bare_ionisation_energy_eV": 6.43, "bare_electron_affinity_eV": 0.92}, "fit": "14 cells of BN(0001) on 3 of NbFeSb(110), with [1-100] along [1-10], in 74.1 Å² and 267 atoms; the film is strained by +1.2% and −3.6% in the plane and −0.2% along its normal", "values": {"valence_offset_eV": -2.43, "conduction_offset_eV": 1.83, "work_of_separation_J_per_m2": 0.44, "shortest_distance_across_A": 2.24, "interface_dipole_eV": -0.71, "alignment": "straddling (type I), with the lower conduction edge in NbFeSb and the higher valence edge in NbFeSb"}, "standard_errors": {}, "definitions": {"valence_offset_eV": "The film's valence edge less the substrate's.", "conduction_offset_eV": "The film's conduction edge less the substrate's.", "work_of_separation_J_per_m2": "The energy to part the interface into two relaxed slabs, with the film still strained.", "shortest_distance_across_A": "The shortest distance between an atom of the substrate and one of the film.", "interface_dipole_eV": "How far joining raises the film's levels against the substrate's, from where a common vacuum level puts them."}, "search": ["the learned potential PET-MAD, with D3's dispersion, relaxed 32 placings, and has a work of separation of 0.30 J/m² for this one", "NbFeSb ends, before relaxing and in one cell of its face, in NbFeSb, NbFeSb at 2.1 Å", "BN ends, before relaxing and in one cell of its face, in BN, BN at 3.2 Å"], "other_endings": [], "bonding": "shortest distance across 2.24 Å (N–Fe, the film's atom first); contacts within 1.17 times their covalent radii and 0.7 Å of both atoms' shortest: N–Fe 1.3 per nm² at 2.24 Å, N–Nb 1.3 per nm² at 2.40 Å, B–Nb 1.3 per nm² at 2.76 Å", "structure": {"cell_A": [[4.179, 0.0, 0.0], [0.0, 17.731, 0.0], [0.0, 0.0, 56.0]], "symbols": "Nb Fe Sb Nb Fe Sb Nb Fe Sb Nb Fe Sb Nb Fe Sb Nb Fe Sb Nb Fe Sb Nb Fe Sb Nb Fe Sb Nb Fe Sb Nb Fe Sb Nb Fe Sb Nb Fe Sb Nb Fe Sb Nb Fe Sb Nb Fe Sb Nb Fe Sb Nb Fe Sb Nb Fe Sb Nb Fe Sb Nb Fe Sb Nb Fe Sb Nb Fe Sb Nb Fe Sb Nb Fe Sb Nb Fe Sb Nb Fe Sb Nb Fe Sb Nb Fe Sb Nb Fe Sb Nb Fe Sb Nb Fe Sb Nb Fe Sb B N B N B N B N B N B N B N B N B N B N B N B N B N B N B N B N B N B N B N B N B N B N B N B N B N B N B N B N B N B N B N B N B N B N B N B N B N B N B N B N B N B N B N B N B N B N B N B N B N B N B N B N B N B N B N B N B N B N B N B N B N B N B N B N B N B N B N B N B N B N B N B N B N B N B N B N B N B N B N B N B N B N B N B N", "substrate_atoms": 99, "positions_from_the_learned_potential_A": [[4.18, 0.05, 7.91], [2.09, 1.48, 7.97], [4.18, 3.04, 7.62], [2.09, 2.96, 9.81], [0.0, 4.49, 9.88], [2.09, 0.0, 9.95], [0.0, 0.02, 12.01], [2.09, 1.49, 12.02], [4.18, 2.97, 11.95], [2.09, 2.96, 14.07], [0.0, 4.43, 14.07], [2.09, 5.91, 14.07], [0.0, 0.0, 16.16], [2.09, 1.48, 16.16], [0.0, 2.96, 16.16], [2.09, 2.96, 18.25], [0.0, 4.43, 18.25], [2.09, 0.0, 18.25], [0.0, 0.0, 20.34], [2.09, 1.48, 20.34], [0.0, 2.96, 20.34], [2.09, 2.96, 22.43], [0.0, 4.43, 22.43], [2.09, 0.0, 22.43], [4.18, 0.01, 24.49], [2.09, 1.48, 24.48], [4.18, 2.97, 24.54], [2.09, 2.97, 26.64], [4.17, 4.47, 26.62], [2.08, 17.71, 26.53], [4.17, 0.02, 28.54], [2.09, 1.44, 28.51], [4.18, 2.98, 28.77], [4.18, 5.96, 7.91], [2.09, 7.39, 7.97], [4.18, 8.95, 7.62], [2.09, 8.87, 9.81], [0.0, 10.4, 9.88], [2.09, 5.91, 9.95], [0.0, 5.93, 12.01], [2.09, 7.4, 12.02], [4.18, 8.88, 11.95], [2.09, 8.87, 14.07], [0.0, 10.34, 14.07], [2.09, 11.82, 14.07], [0.0, 5.91, 16.16], [2.09, 7.39, 16.16], [0.0, 8.87, 16.16], [2.09, 8.87, 18.25], [0.0, 10.34, 18.25], [2.09, 5.91, 18.25], [0.0, 5.91, 20.34], [2.09, 7.39, 20.34], [0.0, 8.87, 20.34], [2.09, 8.87, 22.43], [0.0, 10.34, 22.43], [2.09, 5.91, 22.43], [4.18, 5.91, 24.55], [2.09, 7.38, 24.54], [4.18, 8.86, 24.5], [2.09, 8.85, 26.6], [4.18, 10.35, 26.54], [2.08, 5.92, 26.68], [4.17, 5.96, 28.78], [2.09, 7.31, 28.89], [4.17, 8.94, 28.61], [4.18, 11.88, 7.91], [2.09, 13.3, 7.97], [4.18, 14.86, 7.62], [2.09, 14.78, 9.81], [0.0, 16.31, 9.88], [2.09, 11.82, 9.95], [0.0, 11.84, 12.01], [2.09, 13.31, 12.02], [4.18, 14.79, 11.95], [2.09, 14.78, 14.07], [0.0, 16.25, 14.07], [2.09, 17.73, 14.07], [0.0, 11.82, 16.16], [2.09, 13.3, 16.16], [0.0, 14.78, 16.16], [2.09, 14.78, 18.25], [0.0, 16.25, 18.25], [2.09, 11.82, 18.25], [0.0, 11.82, 20.34], [2.09, 13.3, 20.34], [0.0, 14.78, 20.34], [2.09, 14.78, 22.43], [0.0, 16.25, 22.43], [2.09, 11.82, 22.43], [0.0, 11.83, 24.5], [2.09, 13.3, 24.51], [0.0, 14.77, 24.53], [2.1, 14.76, 26.66], [4.18, 16.28, 26.6], [2.09, 11.78, 26.58], [0.0, 11.85, 28.71], [2.1, 13.22, 28.58], [0.01, 14.83, 28.85], [0.0, 6.16, 48.38], [3.5, 7.43, 48.38], [3.45, 7.42, 45.07], [4.13, 6.15, 45.07], [4.15, 6.16, 41.74], [3.47, 7.43, 41.74], [3.47, 7.44, 38.51], [4.15, 6.17, 38.51], [0.01, 6.18, 35.09], [3.51, 7.44, 35.04], [3.52, 7.46, 31.21], [4.18, 6.14, 31.14], [0.0, 8.69, 48.38], [3.5, 9.96, 48.38], [3.45, 9.95, 45.07], [4.13, 8.68, 45.07], [4.15, 8.7, 41.74], [3.47, 9.96, 41.74], [3.47, 9.97, 38.51], [4.15, 8.7, 38.51], [0.01, 8.71, 35.05], [3.51, 9.98, 35.07], [3.5, 9.99, 31.46], [0.01, 8.71, 31.55], [2.09, 7.43, 48.38], [1.41, 8.69, 48.38], [1.36, 8.68, 45.07], [2.04, 7.42, 45.07], [2.06, 7.43, 41.74], [1.38, 8.7, 41.74], [1.38, 8.7, 38.51], [2.06, 7.44, 38.51], [2.1, 7.44, 35.05], [1.42, 8.71, 35.04], [1.41, 8.73, 31.37], [2.1, 7.47, 31.08], [0.0, 11.23, 48.38], [3.5, 12.49, 48.38], [3.45, 12.48, 45.07], [4.13, 11.21, 45.07], [4.15, 11.23, 41.74], [3.47, 12.5, 41.74], [3.47, 12.5, 38.51], [4.15, 11.23, 38.51], [0.01, 11.25, 35.13], [3.51, 12.52, 35.19], [3.5, 12.55, 31.73], [0.0, 11.3, 31.37], [2.09, 9.96, 48.38], [1.41, 11.23, 48.38], [1.36, 11.21, 45.07], [2.04, 9.95, 45.07], [2.06, 9.96, 41.74], [1.38, 11.23, 41.74], [1.38, 11.23, 38.51], [2.06, 9.97, 38.51], [2.09, 9.98, 35.08], [1.41, 11.25, 35.13], [1.42, 11.28, 31.55], [2.1, 10.0, 31.51], [0.0, 13.76, 48.38], [3.5, 15.03, 48.38], [3.45, 15.01, 45.07], [4.13, 13.75, 45.07], [4.15, 13.76, 41.74], [3.47, 15.03, 41.74], [3.47, 15.03, 38.51], [4.15, 13.77, 38.51], [0.01, 13.78, 35.26], [3.51, 15.04, 35.3], [3.5, 15.06, 32.12], [4.18, 13.79, 32.01], [2.09, 12.49, 48.38], [1.41, 13.76, 48.38], [1.36, 13.75, 45.07], [2.04, 12.48, 45.07], [2.06, 12.5, 41.74], [1.38, 13.76, 41.74], [1.38, 13.77, 38.51], [2.06, 12.5, 38.51], [2.1, 12.51, 35.19], [1.42, 13.78, 35.25], [1.41, 13.79, 31.99], [2.09, 12.52, 31.83], [0.0, 16.29, 48.38], [3.5, 17.56, 48.38], [3.45, 17.55, 45.07], [4.13, 16.28, 45.07], [4.15, 16.29, 41.74], [3.47, 17.56, 41.74], [3.47, 17.57, 38.51], [4.15, 16.3, 38.51], [0.01, 16.31, 35.33], [3.51, 17.58, 35.33], [3.5, 17.6, 32.18], [4.18, 16.33, 32.2], [2.09, 15.03, 48.38], [1.41, 16.29, 48.38], [1.36, 16.28, 45.07], [2.04, 15.01, 45.07], [2.06, 15.03, 41.74], [1.38, 16.29, 41.74], [1.38, 16.3, 38.51], [2.06, 15.03, 38.51], [2.1, 15.04, 35.3], [1.42, 16.31, 35.33], [1.41, 16.33, 32.18], [2.09, 15.05, 32.13], [0.0, 1.1, 48.38], [3.5, 2.36, 48.38], [3.45, 2.35, 45.07], [4.13, 1.08, 45.07], [4.15, 1.1, 41.74], [3.47, 2.36, 41.74], [3.47, 2.37, 38.51], [4.15, 1.1, 38.51], [0.01, 1.11, 35.3], [3.51, 2.38, 35.27], [3.5, 2.42, 32.05], [4.18, 1.14, 32.12], [2.09, 17.56, 48.38], [1.41, 1.1, 48.38], [1.36, 1.08, 45.07], [2.04, 17.55, 45.07], [2.06, 17.56, 41.74], [1.38, 1.1, 41.74], [1.38, 1.1, 38.51], [2.06, 17.57, 38.51], [2.1, 17.58, 35.33], [1.42, 1.11, 35.31], [1.41, 1.15, 32.13], [2.09, 17.6, 32.19], [0.0, 3.63, 48.38], [3.5, 4.89, 48.38], [3.45, 4.88, 45.07], [4.13, 3.62, 45.07], [4.15, 3.63, 41.74], [3.47, 4.9, 41.74], [3.47, 4.9, 38.51], [4.15, 3.64, 38.51], [0.01, 3.64, 35.2], [3.51, 4.91, 35.14], [3.5, 4.89, 31.53], [0.0, 3.69, 31.93], [2.09, 2.36, 48.38], [1.41, 3.63, 48.38], [1.36, 3.62, 45.07], [2.04, 2.35, 45.07], [2.06, 2.36, 41.74], [1.38, 3.63, 41.74], [1.38, 3.64, 38.51], [2.06, 2.37, 38.51], [2.1, 2.38, 35.27], [1.42, 3.64, 35.21], [1.41, 3.68, 31.85], [2.09, 2.42, 32.06], [2.09, 4.9, 48.38], [1.41, 6.16, 48.38], [1.36, 6.15, 45.07], [2.04, 4.88, 45.07], [2.06, 4.9, 41.74], [1.38, 6.16, 41.74], [1.38, 6.17, 38.51], [2.06, 4.9, 38.51], [2.1, 4.91, 35.15], [1.42, 6.18, 35.08], [1.44, 6.14, 31.06], [2.09, 4.91, 31.51]], "relaxed_positions_A": [[4.18, 0.05, 7.91], [2.09, 1.48, 7.97], [4.18, 3.04, 7.62], [2.09, 2.96, 9.81], [0.0, 4.49, 9.88], [2.09, 0.0, 9.95], [0.0, 0.02, 12.01], [2.09, 1.49, 12.02], [4.18, 2.97, 11.95], [2.09, 2.96, 14.07], [0.0, 4.43, 14.07], [2.09, 5.91, 14.07], [0.0, 0.0, 16.16], [2.09, 1.48, 16.16], [0.0, 2.96, 16.16], [2.09, 2.96, 18.25], [0.0, 4.43, 18.25], [2.09, 0.0, 18.25], [0.0, 0.0, 20.34], [2.09, 1.48, 20.34], [0.0, 2.96, 20.34], [2.09, 2.96, 22.43], [0.0, 4.43, 22.43], [2.09, 0.0, 22.43], [4.18, 0.01, 24.5], [2.09, 1.47, 24.5], [4.18, 2.97, 24.53], [2.08, 2.94, 26.64], [4.17, 4.48, 26.62], [2.09, 17.7, 26.55], [4.17, -0.01, 28.57], [2.08, 1.45, 28.54], [4.17, 3.0, 28.73], [4.18, 5.96, 7.91], [2.09, 7.39, 7.97], [4.18, 8.95, 7.62], [2.09, 8.87, 9.81], [0.0, 10.4, 9.88], [2.09, 5.91, 9.95], [0.0, 5.93, 12.01], [2.09, 7.4, 12.02], [4.18, 8.88, 11.95], [2.09, 8.87, 14.07], [0.0, 10.34, 14.07], [2.09, 11.82, 14.07], [0.0, 5.91, 16.16], [2.09, 7.39, 16.16], [0.0, 8.87, 16.16], [2.09, 8.87, 18.25], [0.0, 10.34, 18.25], [2.09, 5.91, 18.25], [0.0, 5.91, 20.34], [2.09, 7.39, 20.34], [0.0, 8.87, 20.34], [2.09, 8.87, 22.43], [0.0, 10.34, 22.43], [2.09, 5.91, 22.43], [4.18, 5.91, 24.55], [2.09, 7.39, 24.56], [4.18, 8.86, 24.51], [2.09, 8.84, 26.61], [4.18, 10.36, 26.56], [2.08, 5.9, 26.68], [4.17, 5.95, 28.76], [2.12, 7.31, 28.9], [4.19, 8.94, 28.64], [4.18, 11.88, 7.91], [2.09, 13.3, 7.97], [4.18, 14.86, 7.62], [2.09, 14.78, 9.81], [0.0, 16.31, 9.88], [2.09, 11.82, 9.95], [0.0, 11.84, 12.01], [2.09, 13.31, 12.02], [4.18, 14.79, 11.95], [2.09, 14.78, 14.07], [0.0, 16.25, 14.07], [2.09, 17.73, 14.07], [0.0, 11.82, 16.16], [2.09, 13.3, 16.16], [0.0, 14.78, 16.16], [2.09, 14.78, 18.25], [0.0, 16.25, 18.25], [2.09, 11.82, 18.25], [0.0, 11.82, 20.34], [2.09, 13.3, 20.34], [0.0, 14.78, 20.34], [2.09, 14.78, 22.43], [0.0, 16.25, 22.43], [2.09, 11.82, 22.43], [-0.0, 11.84, 24.49], [2.09, 13.3, 24.51], [-0.0, 14.79, 24.54], [2.09, 14.72, 26.67], [4.18, 16.28, 26.63], [2.09, 11.79, 26.56], [-0.01, 11.8, 28.62], [2.09, 13.21, 28.59], [-0.0, 14.83, 28.8], [-0.05, 6.17, 48.3], [3.44, 7.44, 48.3], [3.39, 7.43, 44.98], [4.07, 6.16, 44.98], [4.1, 6.17, 41.66], [3.42, 7.44, 41.66], [3.41, 7.45, 38.43], [4.09, 6.18, 38.43], [0.01, 6.18, 35.06], [3.51, 7.45, 35.03], [3.52, 7.43, 31.24], [4.19, 6.12, 31.15], [-0.05, 8.7, 48.3], [3.44, 9.97, 48.3], [3.39, 9.96, 44.98], [4.07, 8.69, 44.98], [4.1, 8.71, 41.66], [3.42, 9.97, 41.66], [3.41, 9.98, 38.43], [4.09, 8.71, 38.43], [0.01, 8.71, 35.03], [3.51, 9.98, 35.04], [3.52, 9.95, 31.59], [0.01, 8.67, 31.62], [2.03, 7.44, 48.3], [1.35, 8.7, 48.3], [1.3, 8.69, 44.98], [1.98, 7.43, 44.98], [2.01, 7.44, 41.66], [1.33, 8.71, 41.66], [1.32, 8.71, 38.43], [2.0, 7.45, 38.43], [2.1, 7.44, 35.04], [1.42, 8.71, 35.03], [1.42, 8.7, 31.45], [2.1, 7.45, 31.13], [-0.05, 11.24, 48.3], [3.44, 12.5, 48.3], [3.39, 12.49, 44.98], [4.07, 11.22, 44.98], [4.1, 11.24, 41.66], [3.42, 12.51, 41.66], [3.41, 12.51, 38.43], [4.09, 11.24, 38.43], [0.01, 11.25, 35.1], [3.51, 12.51, 35.15], [3.52, 12.52, 31.8], [0.01, 11.25, 31.58], [2.03, 9.97, 48.3], [1.35, 11.24, 48.3], [1.3, 11.22, 44.98], [1.98, 9.96, 44.98], [2.01, 9.97, 41.66], [1.33, 11.24, 41.66], [1.32, 11.24, 38.43], [2.0, 9.98, 38.43], [2.1, 9.98, 35.05], [1.42, 11.24, 35.09], [1.43, 11.24, 31.65], [2.11, 9.96, 31.61], [-0.05, 13.77, 48.3], [3.44, 15.04, 48.3], [3.39, 15.02, 44.98], [4.07, 13.76, 44.98], [4.1, 13.77, 41.66], [3.42, 15.04, 41.66], [3.41, 15.04, 38.43], [4.09, 13.78, 38.43], [0.01, 13.78, 35.2], [3.51, 15.05, 35.25], [3.51, 15.04, 32.1], [4.2, 13.76, 32.04], [2.03, 12.5, 48.3], [1.35, 13.77, 48.3], [1.3, 13.76, 44.98], [1.98, 12.49, 44.98], [2.01, 12.51, 41.66], [1.33, 13.77, 41.66], [1.32, 13.78, 38.43], [2.0, 12.51, 38.43], [2.1, 12.51, 35.15], [1.42, 13.77, 35.21], [1.42, 13.78, 31.97], [2.1, 12.51, 31.79], [-0.05, 16.3, 48.3], [3.44, 17.57, 48.3], [3.39, 17.56, 44.98], [4.07, 16.29, 44.98], [4.1, 16.31, 41.66], [3.42, 17.57, 41.66], [3.41, 17.58, 38.43], [4.09, 16.31, 38.43], [0.01, 16.31, 35.27], [3.51, 17.58, 35.27], [3.52, 17.58, 32.14], [4.19, 16.31, 32.18], [2.03, 15.04, 48.3], [1.35, 16.3, 48.3], [1.3, 16.29, 44.98], [1.98, 15.02, 44.98], [2.01, 15.04, 41.66], [1.33, 16.3, 41.66], [1.32, 16.31, 38.43], [2.0, 15.04, 38.43], [2.1, 15.04, 35.24], [1.42, 16.31, 35.27], [1.42, 16.31, 32.13], [2.1, 15.04, 32.1], [-0.05, 1.11, 48.3], [3.44, 2.37, 48.3], [3.39, 2.36, 44.98], [4.07, 1.09, 44.98], [4.1, 1.11, 41.66], [3.42, 2.37, 41.66], [3.41, 2.38, 38.43], [4.09, 1.11, 38.43], [0.01, 1.12, 35.25], [3.51, 2.39, 35.21], [3.52, 2.39, 32.01], [4.2, 1.12, 32.08], [2.03, 17.57, 48.3], [1.35, 1.11, 48.3], [1.3, 1.09, 44.98], [1.98, 17.56, 44.98], [2.01, 17.57, 41.66], [1.33, 1.11, 41.66], [1.32, 1.11, 38.43], [2.0, 17.58, 38.43], [2.1, 17.58, 35.27], [1.42, 1.12, 35.25], [1.43, 1.12, 32.06], [2.11, 17.58, 32.11], [-0.05, 3.64, 48.3], [3.44, 4.91, 48.3], [3.39, 4.89, 44.98], [4.07, 3.63, 44.98], [4.1, 3.64, 41.66], [3.42, 4.91, 41.66], [3.41, 4.91, 38.43], [4.09, 3.65, 38.43], [0.01, 3.65, 35.16], [3.51, 4.92, 35.11], [3.51, 4.87, 31.55], [0.02, 3.67, 31.94], [2.03, 2.37, 48.3], [1.35, 3.64, 48.3], [1.3, 3.63, 44.98], [1.98, 2.36, 44.98], [2.01, 2.37, 41.66], [1.33, 3.64, 41.66], [1.32, 3.65, 38.43], [2.0, 2.38, 38.43], [2.1, 2.38, 35.21], [1.42, 3.65, 35.16], [1.43, 3.66, 31.83], [2.11, 2.39, 31.99], [2.03, 4.91, 48.3], [1.35, 6.17, 48.3], [1.3, 6.16, 44.98], [1.98, 4.89, 44.98], [2.01, 4.91, 41.66], [1.33, 6.17, 41.66], [1.32, 6.18, 38.43], [2.0, 4.91, 38.43], [2.1, 4.91, 35.11], [1.42, 6.18, 35.05], [1.45, 6.12, 31.09], [2.11, 4.89, 31.54]], "largest_force_eV_per_A": 0.163}, "notes_on_the_results": {"warnings": ["Alone, the slab of NbFeSb has states deep in its gap, as a face that isn't fully reconstructed does. Its bare levels, the dipole and the work may therefore be far from a real surface's, and so may the line-up where the crystals hardly bond.", "The joined cell has next to no gap in r²SCAN, so the offsets depend on how the states there are filled."]}, "run_times": ["structure search with the learned potential PET-MAD and D3 (267 atoms): 939 s on 16 vCPUs (Intel Xeon).", "r²SCAN+rVV10 potentials and edges of a bulk crystal in our DFT code, 2 runs (3 to 4 atoms): 3 s each on 16 vCPUs (AMD EPYC).", "HSE06 band edges of a bulk crystal in our DFT code, 2 runs (3 to 4 atoms): 4 to 11 s each on 16 vCPUs (AMD EPYC).", "r²SCAN+rVV10 relaxation of a slab in our DFT code, 3 runs (99 to 267 atoms): 81 to 2,021 s each on 16 vCPUs (Intel Xeon).", "r²SCAN+rVV10 single point of a slab in our DFT code, 3 runs (99 to 267 atoms): 110 to 942 s each on 16 vCPUs (Intel Xeon)."]}